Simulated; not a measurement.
{"material": "I-42d CdSnAs₂(101) on I4/mmm Ba₂ZnN₂(110)", "family": "junctions of semiconductors and insulators", "design": {"substrate": "Ba2ZnN2", "film": "CdSnAs2", "fit": 1}, "method": "One abrupt interface between two stoichiometric slabs in vacuum, at 0 K, with the film strained to the substrate. Indices are on the axes of each space group's standard setting. Each crystal was relaxed beforehand in r²SCAN+rVV10 in VASP. The learned potential PET-MAD ranked its faces and endings, and with D3 chose the arrangement, and but for magnetic metals and some other magnets set the film's thinning and inner displacements and each slab's far face, which DFT holds as they are. r²SCAN+rVV10 in our DFT code (PAW, 480 eV, dipole correction) relaxed up to 6 Å on each side of the interface, and the same atoms of each slab alone, for up to three pairs of endings. The values are those of the pair with the highest work of separation less the cost of its two cuts, which is the potential's less what the bare slabs gain in DFT. Band edges are those of the unstrained bulk crystals in HSE06, plus any spin–orbit shift from r²SCAN in VASP, lined up by the atoms' potentials in each slab's middle, and followed to the interface along any field there.", "check_against_measurements": {"summary": "The valence offsets were compared with published measurements on 103 pairs, whatever face was measured, and the conduction offsets on 40, many of them derived from measured gaps. They were 0.91 and 0.93 eV off (root mean square). Half of the valence offsets were within 0.38 eV, but 19 missed by over 1 eV, and the worst by 3.9 eV. Sorted afterwards, those with a face that is said to be made neutral by a partly filled plane, or with a warning of a field, did no better than predicting no change, and those with a gap of over 6 eV were about 1.2 eV off. The work and the dipole are unchecked. About a fifth of the library was added after this comparison: most of its magnets, ordered alloys and semimetals, every crystal of over 24 atoms, and those with Pr, Nd or a noble gas.", "properties": {"valence offset": {"bar": "missed, with a mean error in a change of 0.92 eV, against a bar of 0.35 and 1.76 for predicting no change", "least_change_taken_as_resolved": "0.95 eV"}, "conduction offset": {"bar": "missed, with a mean error in a change of 0.70 eV, against a bar of 0.35 and 1.42 for predicting no change", "least_change_taken_as_resolved": "0.95 eV"}}}, "known_limit": "Our DFT code often warns that a k-mesh, which is shifted off Γ, lacks the crystal's symmetry. For 107 bulk crystals with that warning, the HSE06 gaps were within 0.1 eV of VASP's. Its effect on the slabs is untested.", "warnings": ["Nothing tests how far the two crystals would react in time, or whether this interface could be grown. Other faces, endings or oxygen contents can give very different values."], "caution": "Some of these results are doubtful; see the notes after them.", "substrate": {"formula": "Ba2ZnN2", "space_group": "I4/mmm", "lattice_lengths_A": [4.146, 4.146, 12.914], "face": "(110)", "cells_in_the_ending": 1, "outer_planes_before_relaxing": "Ba₂ZnN₂, Ba₂ZnN₂ at 2.9 Å", "on_the_relaxed_bare_face": "each element's outermost atom lies at a depth of 0.0 Å for Ba, 0.0 Å for Zn and 0.1 Å for N", "hse06_gap_eV": 1.18, "r2scan_rvv10_gap_without_spin_orbit_coupling_eV": 0.67, "spin_orbit_coupling_included": true, "bare_ionisation_energy_eV": 3.31, "bare_electron_affinity_eV": 2.12}, "film": {"formula": "CdSnAs2", "space_group": "I-42d", "lattice_lengths_A": [6.121, 6.121, 11.989], "face": "(101)", "cells_in_the_ending": 2, "outer_planes_before_relaxing": "Cd, As at 0.7 Å, Cd at 1.4 Å, As₂ at 2.1 Å", "on_the_relaxed_bare_face": "each element's outermost atom lies at a depth of 0.0 Å for As, 0.6 Å for Cd and 2.3 Å for Sn", "note": "The lattice lengths are the unstrained crystal's, and the bare levels the strained film's.", "hse06_gap_eV": 0.19, "r2scan_rvv10_gap_without_spin_orbit_coupling_eV": 0.05, "spin_orbit_coupling_included": true, "bare_ionisation_energy_eV": 4.8, "bare_electron_affinity_eV": 4.61}, "fit": "2 cells of CdSnAs₂(101) on 2 of Ba₂ZnN₂(110), with [010] along [1-10], in 75.7 Å² and 160 atoms; the film is strained by −4.1% and −4.2% in the plane and +4.1% along its normal", "values": {"valence_offset_eV": 0.3, "conduction_offset_eV": -0.69, "work_of_separation_J_per_m2": 0.69, "shortest_distance_across_A": 2.33, "interface_dipole_eV": 1.79, "alignment": "straddling (type I), with the lower conduction edge in CdSnAs₂ and the higher valence edge in CdSnAs₂"}, "standard_errors": {"valence_offset_eV": 0.2, "conduction_offset_eV": 0.2, "interface_dipole_eV": 0.2}, "definitions": {"valence_offset_eV": "The film's valence edge less the substrate's.", "conduction_offset_eV": "The film's conduction edge less the substrate's.", "work_of_separation_J_per_m2": "The energy to part the interface into two relaxed slabs, with the film still strained.", "shortest_distance_across_A": "The shortest distance between an atom of the substrate and one of the film.", "interface_dipole_eV": "How far joining raises the film's levels against the substrate's, from where a common vacuum level puts them.", "standard_errors": "Rough allowances for tied endings, a field in a slab, charge in r²SCAN's bands or a semimetal's gap on the k-mesh. They aren't statistical, and leave out the method's own error."}, "search": ["the learned potential PET-MAD, with D3's dispersion, relaxed 32 placings, and has a work of separation of 0.78 J/m² for this one", "Ba₂ZnN₂ ends, before relaxing and in one cell of its face, in Ba₂ZnN₂, Ba₂ZnN₂ at 2.9 Å", "CdSnAs₂(101) is made neutral by a partly filled outer plane, and ends, before relaxing and in 2 cells of its face, in Cd, As at 0.7 Å, Cd at 1.4 Å, As₂ at 2.1 Å"], "other_endings": [], "bonding": "shortest distance across 2.33 Å (Cd–N, the film's atom first); contacts within 1.17 times their covalent radii and 0.7 Å of both atoms' shortest: Cd–N 2.6 per nm² at 2.33–2.38 Å, Cd–Zn 1.3 per nm² at 2.80 Å, As–Ba 5.3 per nm² at 3.18–3.63 Å, Sn–Ba 1.3 per nm² at 3.77 Å", "structure": {"cell_A": [[5.863, 0.0, 0.0], [0.0, 12.914, 0.0], [0.0, 0.0, 64.0]], "symbols": "Ba Ba Zn N N Ba Ba Zn N N Ba Ba Zn N N Ba Ba Zn N N Ba Ba Zn N N Ba Ba Zn N N Ba Ba Zn N N Ba Ba Zn N N Ba Ba Zn N N Ba Ba Zn N N Ba Ba Zn N N Ba Ba Zn N N Ba Ba Zn N N Ba Ba Zn N N Ba Ba Zn N N Ba Ba Zn N N Cd As Cd As As Sn Sn As As Sn Sn As As Cd Cd As As Cd Cd As As Sn Sn As As Sn Sn As As Cd Cd As As Cd Cd As As Sn Sn As As Sn Sn As As Cd Cd As As Cd Cd As As Sn Sn As As Sn Sn As As Cd Cd As As Cd Cd As As Sn Sn As As Sn Sn As As Cd As Cd", "substrate_atoms": 80, "positions_from_the_learned_potential_A": [[2.93, 4.37, 6.62], [0.0, 2.09, 6.62], [2.92, 12.91, 6.65], [2.93, 1.81, 6.76], [5.84, 4.64, 6.77], [5.86, 4.46, 9.54], [2.93, 2.0, 9.53], [5.86, 0.0, 9.45], [5.86, 1.82, 9.44], [2.92, 4.64, 9.44], [2.93, 4.45, 12.45], [5.86, 2.01, 12.45], [2.93, 0.0, 12.45], [2.93, 1.82, 12.45], [0.0, 4.63, 12.45], [0.0, 4.45, 15.38], [2.93, 2.01, 15.38], [0.0, 0.0, 15.38], [0.0, 1.82, 15.38], [2.93, 4.63, 15.38], [2.93, 4.45, 18.32], [5.86, 2.01, 18.32], [2.93, 0.0, 18.32], [2.93, 1.82, 18.32], [0.0, 4.63, 18.32], [0.0, 4.45, 21.25], [2.93, 2.01, 21.25], [0.0, 0.0, 21.25], [0.0, 1.82, 21.25], [2.93, 4.63, 21.25], [2.91, 4.46, 24.13], [5.85, 2.07, 24.23], [2.94, 0.0, 24.21], [2.94, 1.81, 24.24], [5.75, 4.64, 24.14], [0.0, 4.56, 27.18], [2.88, 2.26, 27.18], [0.04, 0.1, 27.05], [0.08, 1.94, 27.19], [2.61, 4.78, 26.73], [0.0, 10.82, 6.62], [2.93, 8.55, 6.62], [5.85, 6.45, 6.65], [5.86, 8.27, 6.76], [2.91, 11.09, 6.77], [2.93, 10.92, 9.54], [5.86, 8.46, 9.53], [2.93, 6.46, 9.45], [2.93, 8.28, 9.44], [5.85, 11.09, 9.44], [0.0, 10.91, 12.45], [2.93, 8.46, 12.45], [0.0, 6.46, 12.45], [0.0, 8.28, 12.45], [2.93, 11.09, 12.45], [2.93, 10.91, 15.38], [5.86, 8.46, 15.38], [2.93, 6.46, 15.38], [2.93, 8.28, 15.38], [0.0, 11.09, 15.38], [0.0, 10.91, 18.32], [2.93, 8.46, 18.32], [0.0, 6.46, 18.32], [0.0, 8.28, 18.32], [2.93, 11.09, 18.32], [2.93, 10.91, 21.25], [5.86, 8.46, 21.25], [2.93, 6.46, 21.25], [2.93, 8.28, 21.25], [0.0, 11.09, 21.25], [0.02, 10.87, 24.18], [2.97, 8.44, 24.17], [0.01, 6.45, 24.21], [0.12, 8.26, 24.22], [2.94, 11.1, 24.14], [2.89, 10.8, 27.0], [0.01, 8.46, 27.24], [2.95, 6.53, 26.99], [3.29, 8.29, 26.87], [0.08, 11.16, 26.94], [2.58, 8.61, 56.82], [0.73, 7.01, 57.38], [2.15, 5.25, 56.06], [0.89, 2.96, 55.86], [4.34, 10.01, 55.64], [2.34, 1.29, 54.56], [5.59, 7.78, 55.09], [4.04, 5.81, 54.33], [1.04, 12.03, 54.63], [5.56, 3.82, 53.68], [2.69, 10.29, 53.62], [4.19, 1.78, 52.88], [1.16, 8.29, 52.97], [5.75, 12.64, 52.3], [2.65, 6.32, 52.18], [1.14, 4.31, 51.53], [4.1, 10.8, 51.49], [2.69, 2.33, 50.83], [5.62, 8.78, 50.83], [1.13, 0.4, 50.05], [4.06, 6.86, 50.05], [2.65, 11.35, 49.41], [5.58, 4.9, 49.41], [4.07, 2.95, 48.68], [1.14, 9.4, 48.68], [5.58, 1.0, 47.95], [2.65, 7.46, 47.95], [4.06, 11.95, 47.31], [1.13, 5.49, 47.31], [5.63, 10.02, 46.53], [2.69, 3.57, 46.53], [1.12, 1.61, 45.84], [4.05, 8.07, 45.84], [2.69, 12.57, 45.15], [5.62, 6.11, 45.15], [1.13, 10.65, 44.38], [4.06, 4.19, 44.38], [2.65, 8.68, 43.73], [5.58, 2.23, 43.73], [4.07, 0.28, 43.01], [1.14, 6.73, 43.01], [5.58, 11.25, 42.27], [2.65, 4.79, 42.27], [4.06, 9.28, 41.64], [1.13, 2.82, 41.64], [5.63, 7.35, 40.86], [2.69, 0.9, 40.86], [1.12, 11.86, 40.17], [4.05, 5.4, 40.17], [2.69, 9.9, 39.48], [5.62, 3.44, 39.48], [1.13, 7.98, 38.7], [4.06, 1.52, 38.7], [2.65, 6.01, 38.06], [5.58, 12.47, 38.06], [4.07, 10.52, 37.34], [1.14, 4.06, 37.34], [5.58, 8.58, 36.6], [2.65, 2.12, 36.6], [4.06, 6.61, 35.96], [1.13, 0.15, 35.96], [5.63, 4.68, 35.19], [2.69, 11.14, 35.19], [1.21, 9.08, 34.56], [4.02, 2.76, 34.49], [2.71, 7.07, 33.69], [5.61, 0.84, 33.83], [1.04, 5.2, 32.94], [4.25, 11.63, 33.23], [2.69, 3.32, 32.26], [5.54, 9.49, 32.48], [3.94, 7.76, 31.47], [1.1, 1.33, 31.68], [5.74, 5.97, 30.67], [2.57, 12.12, 31.35], [3.97, 4.05, 30.11], [1.5, 9.83, 30.62], [5.54, 1.93, 29.52], [3.75, 12.89, 29.26], [5.71, 11.25, 29.25]], "relaxed_positions_A": [[2.93, 4.37, 6.62], [0.0, 2.09, 6.62], [2.92, 12.91, 6.65], [2.93, 1.81, 6.76], [5.84, 4.64, 6.77], [5.86, 4.46, 9.54], [2.93, 2.0, 9.53], [5.86, 0.0, 9.45], [5.86, 1.82, 9.44], [2.92, 4.64, 9.44], [2.93, 4.45, 12.45], [5.86, 2.01, 12.45], [2.93, 0.0, 12.45], [2.93, 1.82, 12.45], [0.0, 4.63, 12.45], [0.0, 4.45, 15.38], [2.93, 2.01, 15.38], [0.0, 0.0, 15.38], [0.0, 1.82, 15.38], [2.93, 4.63, 15.38], [2.93, 4.45, 18.32], [5.86, 2.01, 18.32], [2.93, 0.0, 18.32], [2.93, 1.82, 18.32], [0.0, 4.63, 18.32], [0.0, 4.45, 21.25], [2.93, 2.01, 21.25], [0.0, 0.0, 21.25], [0.0, 1.82, 21.25], [2.93, 4.63, 21.25], [2.91, 4.46, 24.14], [5.85, 2.03, 24.23], [2.93, 0.01, 24.19], [2.93, 1.82, 24.23], [5.8, 4.63, 24.18], [-0.02, 4.54, 27.15], [2.87, 2.19, 27.18], [0.02, 0.09, 27.04], [0.07, 1.93, 27.15], [2.73, 4.75, 26.76], [0.0, 10.82, 6.62], [2.93, 8.55, 6.62], [5.85, 6.45, 6.65], [5.86, 8.27, 6.76], [2.91, 11.09, 6.77], [2.93, 10.92, 9.54], [5.86, 8.46, 9.53], [2.93, 6.46, 9.45], [2.93, 8.28, 9.44], [5.85, 11.09, 9.44], [0.0, 10.91, 12.45], [2.93, 8.46, 12.45], [0.0, 6.46, 12.45], [0.0, 8.28, 12.45], [2.93, 11.09, 12.45], [2.93, 10.91, 15.38], [5.86, 8.46, 15.38], [2.93, 6.46, 15.38], [2.93, 8.28, 15.38], [0.0, 11.09, 15.38], [0.0, 10.91, 18.32], [2.93, 8.46, 18.32], [0.0, 6.46, 18.32], [0.0, 8.28, 18.32], [2.93, 11.09, 18.32], [2.93, 10.91, 21.25], [5.86, 8.46, 21.25], [2.93, 6.46, 21.25], [2.93, 8.28, 21.25], [0.0, 11.09, 21.25], [-0.0, 10.89, 24.17], [2.96, 8.45, 24.16], [0.01, 6.45, 24.21], [0.09, 8.26, 24.23], [2.95, 11.11, 24.13], [2.88, 10.83, 26.99], [0.03, 8.46, 27.22], [2.96, 6.51, 27.0], [3.2, 8.29, 26.86], [0.09, 11.15, 26.91], [2.56, 8.61, 56.85], [0.71, 7.02, 57.41], [2.13, 5.26, 56.1], [0.88, 2.97, 55.89], [4.32, 10.02, 55.68], [2.32, 1.3, 54.59], [5.57, 7.79, 55.13], [4.03, 5.81, 54.36], [1.02, 12.04, 54.66], [5.54, 3.83, 53.71], [2.67, 10.3, 53.65], [4.17, 1.79, 52.91], [1.15, 8.3, 53.0], [5.73, 12.65, 52.33], [2.64, 6.33, 52.21], [1.12, 4.32, 51.56], [4.08, 10.8, 51.52], [2.67, 2.33, 50.86], [5.61, 8.79, 50.86], [1.11, 0.41, 50.08], [4.04, 6.87, 50.08], [2.63, 11.36, 49.44], [5.56, 4.9, 49.44], [4.05, 2.96, 48.71], [1.12, 9.41, 48.71], [5.56, 1.01, 47.98], [2.63, 7.47, 47.98], [4.04, 11.96, 47.34], [1.11, 5.5, 47.34], [5.61, 10.03, 46.57], [2.68, 3.57, 46.57], [1.11, 1.62, 45.87], [4.04, 8.08, 45.87], [2.67, 12.58, 45.19], [5.61, 6.12, 45.19], [1.11, 10.65, 44.41], [4.04, 4.2, 44.41], [2.63, 8.69, 43.77], [5.56, 2.23, 43.77], [4.05, 0.28, 43.04], [1.12, 6.74, 43.04], [5.56, 11.25, 42.31], [2.63, 4.8, 42.31], [4.04, 9.28, 41.67], [1.11, 2.83, 41.67], [5.61, 7.36, 40.89], [2.68, 0.9, 40.89], [1.11, 11.86, 40.2], [4.04, 5.41, 40.2], [2.67, 9.91, 39.51], [5.61, 3.45, 39.51], [1.11, 7.98, 38.73], [4.04, 1.53, 38.73], [2.63, 6.02, 38.09], [5.56, 12.48, 38.09], [4.05, 10.53, 37.37], [1.12, 4.07, 37.37], [5.56, 8.58, 36.63], [2.63, 2.13, 36.63], [4.04, 6.61, 36.0], [1.11, 0.16, 36.0], [5.61, 4.69, 35.22], [2.68, 11.15, 35.22], [1.19, 9.06, 34.59], [3.99, 2.77, 34.5], [2.69, 7.04, 33.74], [5.61, 0.87, 33.86], [0.99, 5.2, 32.92], [4.25, 11.64, 33.26], [2.69, 3.33, 32.26], [5.52, 9.49, 32.51], [3.92, 7.74, 31.52], [1.09, 1.35, 31.69], [5.74, 6.0, 30.63], [2.57, 12.12, 31.38], [3.98, 4.03, 30.11], [1.5, 9.83, 30.65], [5.55, 1.91, 29.5], [3.76, 12.85, 29.28], [5.75, 11.25, 29.23]], "largest_force_eV_per_A": 0.049}, "notes_on_the_results": {"warnings": ["The slab of Ba₂ZnN₂ carries a field, by which its levels are put 0.12 eV higher at the interface than in its middle. The values are less sure for that.", "CdSnAs₂'s bare levels, and so the dipole, are those of its partly filled plane, and may be far from a real surface's. So may the line-up, where the crystals hardly bond.", "r²SCAN inverts CdSnAs₂'s bands, at least with spin–orbit coupling, so its shifts are those of its p and s levels at Γ, which were told apart once beforehand. Its edges are less sure for that.", "In r²SCAN's narrower gaps the two crystals' bands overlap, so charge that passes between them may make the offsets too small."]}, "run_times": ["structure search with the learned potential PET-MAD and D3 (160 atoms): 376 s on 16 vCPUs (AMD EPYC).", "r²SCAN+rVV10 potentials and edges of a bulk crystal in our DFT code, 2 runs (5 to 8 atoms): 5 to 7 s each on 16 vCPUs (AMD EPYC).", "HSE06 band edges of a bulk crystal in our DFT code, 2 runs (5 to 8 atoms): 9 to 13 s each on 16 vCPUs (AMD EPYC, Intel Xeon).", "r²SCAN+rVV10 relaxation of a slab in our DFT code, 3 runs (80 to 160 atoms): 69 to 2,743 s each on 16 vCPUs (AMD EPYC, Intel Xeon).", "r²SCAN+rVV10 single point of a slab in our DFT code, 3 runs (80 to 160 atoms): 36 to 802 s each on 16 vCPUs (AMD EPYC, Intel Xeon)."]}